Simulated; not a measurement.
{"material": "Fm-3m Ir(110) on P4₂/mnm SnO₂(100)", "family": "metals on semiconductors and insulators", "design": {"substrate": "SnO2", "film": "Ir", "fit": 1}, "method": "One abrupt interface between two stoichiometric slabs in vacuum, at 0 K, with the film strained to the substrate. Indices are on the axes of each space group's standard setting. Each crystal was relaxed beforehand in r²SCAN+rVV10 in VASP. The learned potential PET-MAD ranked its faces and endings, and with D3 chose the arrangement, and but for magnetic metals and some other magnets set the film's thinning and inner displacements and each slab's far face, which DFT holds as they are. r²SCAN+rVV10 in our DFT code (PAW, 480 eV, dipole correction) relaxed up to 6 Å on each side of the interface, and the same atoms of each slab alone, for up to three pairs of endings. The values are those of the pair with the highest work of separation less the cost of its two cuts, which is the potential's less what the bare slabs gain in DFT. Band edges are those of the unstrained bulk crystals in HSE06, plus any spin–orbit shift from r²SCAN in VASP, lined up by the atoms' potentials in each slab's middle, and followed to the interface along any field there.", "check_against_measurements": {"summary": "The barriers were compared with published measurements on 249 pairs, whatever face was measured and with a pair's two barriers related by its measured gap, and were 0.45 eV off for electrons and 0.53 for holes (root mean square), with the largest misses on wide gaps. Their differences between two substrates under one metal beat predicting none, though for electrons only narrowly without the gaps of over 5 eV, but those between two metals on one substrate didn't: they were 0.44 eV off against 0.38, though 70% of those measured at 0.2 eV or more had the right sign. The works were compared with those of 62 pairs, mostly from liquid drops on ceramics or glass and then raised by 28% (the median by which the solid metals' calculated surface energies exceed their liquids' measured surface tensions), and were 0.76 J/m² too high on average, most of all on nitrides, SiC and diamond, and their differences were worse than predicting none (1.04 against 0.54 J/m²). The dipole is unchecked. Where two metals' barriers were calculated to differ by 0.65 eV or more, the measured difference was typically a third of that, so a ranking of metals is the calculation's, and may not hold in real contacts. The 25 electron barriers that were calculated at 0.6 eV or less, with 1.5 eV or more for holes, were 0.5 eV too low on average. About a fifth of the library was added after this comparison: most of its magnets, ordered alloys and semimetals, every crystal of over 24 atoms, and those with Pr, Nd or a noble gas. Eleven electron barriers with those metals, seven of them Cr's, were then 0.77 eV off, or 0.43 without Cr on BN, which was 2.2 eV too low. Three more were stopped unfinished.", "properties": {"electron barrier": {"bar": "missed, with an error in a change of substrate of 0.63 eV, against a bar of 0.40 and 1.31 for predicting no change", "least_change_taken_as_resolved": "0.65 eV"}, "hole barrier": {"bar": "missed, with an error in a change of substrate of 0.80 eV, against a bar of 0.40 and 1.71 for predicting no change", "least_change_taken_as_resolved": "0.8 eV"}}, "failed": {"a barrier's change between two metals on one substrate": "an error of 0.44 eV, against a bar of 0.40 and 0.38 for predicting no change", "work of separation": "an error in a change of 1.04 J/m², against a bar of 0.45 and 0.54 for predicting no change"}}, "known_limit": "Against measurements of liquid metals on crystals with a gap, this method's works of separation did worse than predicting no change. They are those of ideal, clean faces, and can be many times the measured ones, above all on diamond, SiC and nitrides.", "warnings": ["Nothing tests how far the two crystals would react in time, or whether this interface could be grown. Other faces, endings or oxygen contents can give very different values."], "substrate": {"formula": "SnO2", "space_group": "P4_2/mnm", "lattice_lengths_A": [4.752, 4.752, 3.205], "face": "(100)", "cells_in_the_ending": 1, "outer_planes_before_relaxing": "O, Sn at 0.9 Å, O at 1.8 Å, O at 2.4 Å", "on_the_relaxed_bare_face": "each element's outermost atom lies at a depth of 0.0 Å for O and 1.0 Å for Sn", "hse06_gap_eV": 2.85, "r2scan_rvv10_gap_without_spin_orbit_coupling_eV": 1.75, "spin_orbit_coupling_included": true, "bare_ionisation_energy_eV": 9.29, "bare_electron_affinity_eV": 6.43}, "film": {"formula": "Ir", "space_group": "Fm-3m", "lattice_lengths_A": [3.833, 3.833, 3.833], "face": "(110)", "cells_in_the_ending": 1, "outer_planes_before_relaxing": "Ir, Ir at 1.4 Å, Ir at 2.7 Å", "note": "The lattice lengths are the unstrained crystal's, and the bare levels the strained film's.", "bare_work_function_eV": 5.13}, "fit": "3 cells of Ir(110) on 2 of SnO₂(100), with [1-1-2] along [010], in 30.5 Å² and 75 atoms; the film is strained by +1.2% and −3.4% in the plane and +0.8% along its normal", "values": {"electron_barrier_eV": 0.36, "hole_barrier_eV": 2.5, "work_of_separation_J_per_m2": 2.36, "shortest_distance_across_A": 1.95, "interface_dipole_eV": -1.66}, "standard_errors": {}, "definitions": {"electron_barrier_eV": "The substrate's conduction edge less the Fermi level.", "hole_barrier_eV": "The Fermi level less the substrate's valence edge.", "work_of_separation_J_per_m2": "The energy to part the interface into two relaxed slabs, with the film still strained.", "shortest_distance_across_A": "The shortest distance between an atom of the substrate and one of the film.", "interface_dipole_eV": "How far joining raises the film's levels against the substrate's, from where a common vacuum level puts them."}, "search": ["the learned potential PET-MAD, with D3's dispersion, relaxed 32 placings, and has a work of separation of 2.09 J/m² for this one", "SnO₂ ends, before relaxing and in one cell of its face, in O, Sn at 0.9 Å, O at 1.8 Å, O at 2.4 Å"], "other_endings": [], "bonding": "shortest distance across 1.95 Å (Ir–O, the film's atom first); contacts within 1.17 times their covalent radii and 0.7 Å of both atoms' shortest: Ir–O 6.6 per nm² at 1.95–2.06 Å, Ir–Sn 6.6 per nm² at 2.71–2.72 Å", "structure": {"cell_A": [[0.0, 4.752, 0.0], [-6.41, 0.0, 0.0], [0.0, 0.0, 44.8]], "symbols": "O Sn O O Sn O O Sn O O Sn O O Sn O O Sn O O Sn O O Sn O O Sn O O Sn O O Sn O O Sn O O Sn O O Sn O O Sn O O Sn O Ir Ir Ir Ir Ir Ir Ir Ir Ir Ir Ir Ir Ir Ir Ir Ir Ir Ir Ir Ir Ir Ir Ir Ir Ir Ir Ir", "substrate_atoms": 48, "positions_from_the_learned_potential_A": [[-3.21, 1.73, 6.95], [-1.6, 2.32, 7.98], [-3.2, 3.43, 8.84], [-1.6, 0.97, 9.5], [-3.21, 0.01, 10.38], [-1.6, 3.82, 11.29], [-3.2, 1.45, 11.84], [-1.6, 2.38, 12.76], [-3.2, 3.3, 13.68], [-1.6, 0.92, 14.21], [-3.2, 0.0, 15.13], [-1.6, 3.83, 16.05], [-3.2, 1.45, 16.58], [-1.6, 2.38, 17.51], [-3.2, 3.3, 18.43], [-1.6, 0.92, 18.96], [-3.2, 0.0, 19.88], [-1.61, 3.83, 20.79], [-3.21, 1.44, 21.37], [-1.61, 2.39, 22.24], [-3.2, 3.35, 23.17], [-1.6, 0.96, 23.75], [-3.19, 4.74, 24.7], [-1.6, 3.53, 25.42], [-0.0, 1.73, 6.95], [-4.81, 2.32, 7.98], [-6.41, 3.43, 8.84], [-4.81, 0.97, 9.5], [-0.0, 0.01, 10.38], [-4.81, 3.82, 11.29], [-6.41, 1.45, 11.84], [-4.81, 2.38, 12.76], [0.0, 3.3, 13.68], [-4.81, 0.92, 14.21], [0.0, 0.0, 15.13], [-4.81, 3.83, 16.05], [0.0, 1.45, 16.58], [-4.81, 2.38, 17.51], [0.0, 3.3, 18.43], [-4.81, 0.92, 18.96], [0.0, 0.0, 19.88], [-4.8, 3.83, 20.8], [-6.41, 1.43, 21.37], [-4.8, 2.39, 22.26], [-0.01, 3.33, 23.11], [-4.81, 0.96, 23.77], [-0.0, 4.73, 24.56], [-4.83, 3.54, 25.32], [-3.03, 1.27, 37.85], [-3.04, 3.65, 36.63], [-3.04, 1.27, 35.23], [-3.04, 3.65, 33.85], [-3.04, 1.27, 32.52], [-3.04, 3.65, 31.16], [-3.03, 1.29, 29.81], [-3.06, 3.65, 28.42], [-3.04, 1.26, 27.09], [-5.17, 2.85, 37.85], [-5.17, 0.48, 36.63], [-5.17, 2.86, 35.23], [-5.17, 0.48, 33.85], [-5.17, 2.86, 32.52], [-5.18, 0.47, 31.16], [-5.18, 2.84, 29.76], [-5.17, 0.5, 28.35], [-5.16, 2.83, 27.11], [-0.9, 4.44, 37.85], [-0.9, 2.06, 36.63], [-0.9, 4.44, 35.23], [-0.9, 2.06, 33.85], [-0.9, 4.44, 32.52], [-0.89, 2.08, 31.16], [-0.91, 4.45, 29.75], [-0.9, 2.06, 28.38], [-0.91, 4.47, 27.09]], "relaxed_positions_A": [[-3.21, 1.73, 6.95], [-1.6, 2.32, 7.98], [-3.2, 3.43, 8.84], [-1.6, 0.97, 9.5], [-3.21, 0.01, 10.38], [-1.6, 3.82, 11.29], [-3.2, 1.45, 11.84], [-1.6, 2.38, 12.76], [-3.2, 3.3, 13.68], [-1.6, 0.92, 14.21], [-3.2, 0.0, 15.13], [-1.6, 3.83, 16.05], [-3.2, 1.45, 16.58], [-1.6, 2.38, 17.51], [-3.2, 3.3, 18.43], [-1.6, 0.92, 18.96], [-3.2, 0.0, 19.88], [-1.61, 3.82, 20.78], [-3.21, 1.44, 21.35], [-1.61, 2.38, 22.25], [-3.2, 3.35, 23.16], [-1.6, 0.96, 23.74], [-3.2, 4.75, 24.72], [-1.58, 3.55, 25.42], [-0.0, 1.73, 6.95], [-4.81, 2.32, 7.98], [-6.41, 3.43, 8.84], [-4.81, 0.97, 9.5], [-0.0, 0.01, 10.38], [-4.81, 3.82, 11.29], [-6.41, 1.45, 11.84], [-4.81, 2.38, 12.76], [0.0, 3.3, 13.68], [-4.81, 0.92, 14.21], [0.0, 0.0, 15.13], [-4.81, 3.83, 16.05], [0.0, 1.45, 16.58], [-4.81, 2.38, 17.51], [0.0, 3.3, 18.43], [-4.81, 0.92, 18.96], [0.0, 0.0, 19.88], [-4.8, 3.82, 20.79], [-6.41, 1.43, 21.36], [-4.8, 2.38, 22.26], [-0.0, 3.34, 23.08], [-4.82, 0.96, 23.77], [-0.01, 4.72, 24.55], [-4.85, 3.54, 25.33], [-3.03, 1.31, 37.85], [-3.03, 3.68, 36.63], [-3.04, 1.31, 35.23], [-3.04, 3.68, 33.85], [-3.04, 1.31, 32.52], [-3.04, 3.68, 31.16], [-3.03, 1.31, 29.8], [-3.05, 3.69, 28.42], [-3.03, 1.29, 27.1], [-5.17, 2.89, 37.85], [-5.17, 0.52, 36.63], [-5.17, 2.89, 35.23], [-5.17, 0.52, 33.85], [-5.17, 2.89, 32.52], [-5.18, 0.51, 31.15], [-5.18, 2.89, 29.76], [-5.16, 0.52, 28.35], [-5.15, 2.85, 27.12], [-0.9, 4.47, 37.85], [-0.9, 2.1, 36.63], [-0.9, 4.48, 35.23], [-0.9, 2.1, 33.85], [-0.9, 4.48, 32.52], [-0.89, 2.11, 31.16], [-0.9, 4.47, 29.76], [-0.91, 2.1, 28.39], [-0.91, 4.52, 27.11]], "largest_force_eV_per_A": 0.062}, "run_times": ["structure search with the learned potential PET-MAD and D3 (75 atoms): 169 s on 16 vCPUs (AMD EPYC).", "r²SCAN+rVV10 potentials and edges of a bulk crystal in our DFT code (6 atoms): 6 s on 16 vCPUs (Intel Xeon).", "HSE06 band edges of a bulk crystal in our DFT code (6 atoms): 5 s on 16 vCPUs (AMD EPYC).", "r²SCAN+rVV10 relaxation of a slab in our DFT code, 3 runs (27 to 75 atoms): 32 to 212 s each on 16 vCPUs (AMD EPYC, Intel Xeon).", "r²SCAN+rVV10 single point of a slab in our DFT code, 3 runs (27 to 75 atoms): 42 to 209 s each on 16 vCPUs (AMD EPYC, Intel Xeon)."]}